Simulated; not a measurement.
{"series": "Thermal ALD on HfN(100) with NH3", "what_changes": "the metal's precursor", "about": "These values are gathered from the members' own records, and the series may have further members that aren't given here. A pair of members is compared in the methods that have both. The methods disagree on it if two put it in opposite orders, each by more than any stated margin, and it's otherwise too close to tell if one is within that margin. Signs are counted likewise. A percentage is null where the mean size is within the margin. Agreement between methods doesn't show that they're right.", "quantities": [{"quantity": "the lowest temperature at which the precursor by itself goes on depositing its metal, or a carbide, nitride, oxide or phosphide of it, in K", "methods_and_checks": ["Our own mean-field simulations of thermal ALD on one face of the film, every 25 °C from 50 to 650 °C, with rate constants from plane-wave DFT: rev-vdW-DF2's structures and vibrations, and each functional's single points. Doses are 10 Pa of the precursor for 2 s and 100 Pa of each co-reactant for 10 s. optB88-vdW is close kin to rev-vdW-DF2, and RPBE has no dispersion, which can give a molecule a false barrier to landing. The model has only the film's own surface and buries free carbon only where a quantity says so, so it can miss the decomposition that ends a real window. It assumes that by-products never return, so that an uphill cycle can run, that a dose of Si or B limits itself, and that just one layer of a compound film can react in a cycle, and mixes freely. It also assumes that H and a co-reactant's own species don't crowd the precursor's, though in DFT's layers they do. Many windows rest on that, so a note gives rev-vdW-DF2's value with shared crowding where it differs. Each cycle has its own list of steps, whose choice can change a carbon-bearing precursor's growth hundreds of times, and decide whether there is any. A full layer can jam, since a step's products need their whole size in it, which can give a false lack of growth. Growth can be very sensitive to those sizes: making one residue 7% smaller cut one cycle's a hundredfold, and giving fragments that differ only in H their own sizes, in place of one, moved some onsets by over 200 K, in several functionals alike. Growth counts as the film's where it's near its composition, the precursor doesn't go on depositing with its residues, and no one foreign solid stays favoured, with over one atom a nm² of its foreign elements on the face, through all the doses (in unlimited growth, the precursor's) of the last cycle, or of most of the last ones where they swing. One usually is after some dose, so a real film may be impure. Growth doesn't count as self-limited where a longer dose of the precursor, or of a co-reactant with Al or Zn, was found to raise the deposit steeply, to several layers. All four functionals put every checked deposition from a halide, a carbonyl or RuO4 too far uphill, by about half of its enthalpy's mean size, so a lack of growth, or etching, may be false even where they agree. This model missed our pass mark against published processes (70% of each outcome right, and temperatures within 50 K, better than guessing their median and 75% in order). So did an earlier version, whose cases guided its changes. It ran at its own doses, on flat faces, and is fitted to no case, but wasn't built blind to any. Growth counted, self-limited or not, at any temperature that the paper tried, unless one foreign solid stayed favoured. The figures are rev-vdW-DF2's. Its new cases are too few for a pass. Of 6 processes that grew the metal, it grew it in 3, but all of those are just old cases with one more dose. In 6 that grew an oxide or a nitride, it grew no metal, but nothing else either. For 7 precursors, its temperatures of decomposition were a mean 219 K from the published ones (42% of the absolute temperature; +162 K with its sign), or 120 K (23%; +40 K) if their carbon can become graphite, against 85 K for guessing their median. Many of the published ones are only upper bounds, and one is disputed. On the old cases, which are no test of the changes, it grew the metal in 19 of the 24 that did (RPBE in 4, and rev-vdW-DF2 in 2 if every adsorbate crowds every other), and wrongly in 3 of the 11 that didn't. It was off by 78 K (16%; +58 K) in 18 lowest reported temperatures of growth, against 47 K for guessing, and by 267 K (50%; +255 K) in 8 of decomposition, or 126 K (24%; +37 K) with graphite, against 86 K. Temperatures outside 50 to 650 °C count as those ends, and without graphite 9 of the 15 precursors didn't decompose below 650 °C. Most of the processes that grew the metal burn the ligands of Ru, Rh or Ir, and none confirms the model's growth from a chloride, or of a silicide or an aluminide. The model also missed our pass mark on published processes for Co, Cu, Ni, Pt, W and four nitrides, with no silicide or aluminide among them. They were listed beforehand, but the model was then changed after runs on closely related cycles, and a few weren't calculated. In rev-vdW-DF2 it grew the metal in 13 of 15 that did (7 if every adsorbate crowds every other, and 4 in RPBE), though two of those were only a Cu precursor's own decomposition. The count stayed at 13 until more of nitrogen's steps were added, which made it 14, but that came after these results had been seen, so the gain is no test. It grew the metal in just 2 of 12 more that had been set aside as poorer tests. It grew a conducting nitride in 2 of 10 that did, and only from 450 °C. Of 28 that gave an oxide, another nitride or nothing, it wrongly grew the conductor in 11 (4 with that crowding), and nothing in 14. With O₂ or O₃ as the only co-reactant, all 12 processes of Co, Cu, Ni and W really gave oxides, but it gave the metal in 7. It was off by a mean 122 K (23% of the absolute temperature; +89 K with its sign) in 11 lowest reported temperatures of growth, most of all on the nitrides, against 79 K for guessing their median. In 11 temperatures of decomposition, many only bounds and none on Cu or Ni, it was off by 264 K (51%; +264 K), or 135 K (26%; +84 K) with graphite, against 66 K. Those figures count as 650 °C the 2 that didn't grow below that, and the 7 that didn't decompose (1 with graphite)."], "members": [{"member": "Hf(CH3)2Cp2", "note": "No temperature can be given in r²SCAN+rVV10 and RPBE. With shared crowding, 848 K. On a nitride the model has only some of the states through which a real cycle may run, and the metal has to lose its halogens and organic ligands before it joins the film. That can decide the outcome, so a lack of growth may be false. Any metal from the precursor by itself grows at this compound face's rates, though it would soon cover the face, so such growth may be false. The precursor's carbon has no sink in the model's main runs, so any that stays shuts the face, and limits the growth by assumption. A lack of deposition by the precursor alone, or a window's upper end, is therefore no sign that it's stable. In the other limit, if its carbon can also become graphite with no barrier, which may be too easy, the precursor alone first goes on depositing at 550 °C in rev-vdW-DF2. Only bare C atoms and chains become graphite, so any other fragments can jam the face, and delay that by over 100 K.", "rev-vdW-DF2": 873.0, "optB88-vdW": 898.0}, {"member": "Hf(CH3O)(MeCp)2(CH3)", "note": "No temperature can be given in RPBE. With shared crowding, 623 K. On a nitride the model has only some of the states through which a real cycle may run, and the metal has to lose its halogens and organic ligands before it joins the film. That can decide the outcome, so a lack of growth may be false. Any metal from the precursor by itself grows at this compound face's rates, though it would soon cover the face, so such growth may be false. As the precursor lands, a ligand already lets go of much of its hold on the metal, so its binding includes that, and its first barriers aren't those of the whole molecule. Whether a search finds such a form is partly chance, and can make similar precursors' binding differ by over 2 eV. The precursor's carbon has no sink in the model's main runs, so any that stays shuts the face, and limits the growth by assumption. A lack of deposition by the precursor alone, or a window's upper end, is therefore no sign that it's stable. In the other limit, if its carbon can also become graphite with no barrier, which may be too easy, the precursor alone first goes on depositing at 325 °C in rev-vdW-DF2. Only bare C atoms and chains become graphite, so any other fragments can jam the face, and delay that by over 100 K.", "rev-vdW-DF2": 598.0, "r²SCAN+rVV10": 648.0, "optB88-vdW": 598.0}, {"member": "Hf(N(CH3)2)3Cp", "note": "No temperature can be given in RPBE. With shared crowding, 773 K. On a nitride the model has only some of the states through which a real cycle may run, and the metal has to lose its halogens and organic ligands before it joins the film. That can decide the outcome, so a lack of growth may be false. What the precursor deposits by itself may be the film, or a solid that would soon cover the face, though it grows at this face's rates. The precursor's carbon has no sink in the model's main runs, so any that stays shuts the face, and limits the growth by assumption. A lack of deposition by the precursor alone, or a window's upper end, is therefore no sign that it's stable. In the other limit, if its carbon can also become graphite with no barrier, which may be too easy, the precursor alone first goes on depositing at 500 °C in rev-vdW-DF2. Only bare C atoms and chains become graphite, so any other fragments can jam the face, and delay that by over 100 K. Near or below the simulated amounts of NH2*, DFT's layers rebuild the face or react, so their saturation is unsure, and a real face may go on reacting.", "rev-vdW-DF2": 823.0, "r²SCAN+rVV10": 848.0, "optB88-vdW": 798.0}, {"member": "Hf(N(CH3)2)4", "note": "No temperature can be given in RPBE. On a nitride the model has only some of the states through which a real cycle may run, and the metal has to lose its halogens and organic ligands before it joins the film. That can decide the outcome, so a lack of growth may be false. What the precursor deposits by itself may be the film, or a solid that would soon cover the face, though it grows at this face's rates. The precursor's carbon has no sink in the model's main runs, so any that stays shuts the face, and limits the growth by assumption. A lack of deposition by the precursor alone, or a window's upper end, is therefore no sign that it's stable. In the other limit, if its carbon can also become graphite with no barrier, which may be too easy, the precursor alone first goes on depositing at 350 °C in rev-vdW-DF2. Only bare C atoms and chains become graphite, so any other fragments can jam the face, and delay that by over 100 K. Near or below the simulated amounts of NH2*, DFT's layers rebuild the face or react, so their saturation is unsure, and a real face may go on reacting.", "rev-vdW-DF2": 623.0, "r²SCAN+rVV10": 648.0, "optB88-vdW": 598.0}, {"member": "HfBr4", "note": "None up to 923 K in rev-vdW-DF2, r²SCAN+rVV10, optB88-vdW and RPBE. On a nitride the model has only some of the states through which a real cycle may run, and the metal has to lose its halogens and organic ligands before it joins the film. That can decide the outcome, so a lack of growth may be false."}, {"member": "HfCl4", "note": "None up to 923 K in rev-vdW-DF2, r²SCAN+rVV10, optB88-vdW and RPBE. On a nitride the model has only some of the states through which a real cycle may run, and the metal has to lose its halogens and organic ligands before it joins the film. That can decide the outcome, so a lack of growth may be false."}, {"member": "HfCp2Cl2", "note": "No temperature can be given in r²SCAN+rVV10 and RPBE. With shared crowding, 848 K. On a nitride the model has only some of the states through which a real cycle may run, and the metal has to lose its halogens and organic ligands before it joins the film. That can decide the outcome, so a lack of growth may be false. Any metal from the precursor by itself grows at this compound face's rates, though it would soon cover the face, so such growth may be false. The precursor's carbon has no sink in the model's main runs, so any that stays shuts the face, and limits the growth by assumption. A lack of deposition by the precursor alone, or a window's upper end, is therefore no sign that it's stable. In the other limit, if its carbon can also become graphite with no barrier, which may be too easy, the precursor alone first goes on depositing at 525 °C in rev-vdW-DF2. Only bare C atoms and chains become graphite, so any other fragments can jam the face, and delay that by over 100 K.", "rev-vdW-DF2": 873.0, "optB88-vdW": 923.0}, {"member": "HfCpCl3", "note": "On a nitride the model has only some of the states through which a real cycle may run, and the metal has to lose its halogens and organic ligands before it joins the film. That can decide the outcome, so a lack of growth may be false. Any metal from the precursor by itself grows at this compound face's rates, though it would soon cover the face, so such growth may be false. The precursor's carbon has no sink in the model's main runs, so any that stays shuts the face, and limits the growth by assumption. A lack of deposition by the precursor alone, or a window's upper end, is therefore no sign that it's stable. In the other limit, if its carbon can also become graphite with no barrier, which may be too easy, the precursor alone first goes on depositing at 575 °C in rev-vdW-DF2. Only bare C atoms and chains become graphite, so any other fragments can jam the face, and delay that by over 100 K.", "rev-vdW-DF2": 873.0, "r²SCAN+rVV10": 923.0, "optB88-vdW": 848.0, "RPBE": 848.0}, {"member": "HfF4", "note": "None up to 923 K in rev-vdW-DF2, r²SCAN+rVV10, optB88-vdW and RPBE. On a nitride the model has only some of the states through which a real cycle may run, and the metal has to lose its halogens and organic ligands before it joins the film. That can decide the outcome, so a lack of growth may be false. In rev-vdW-DF2 HfF4's dose is over 10,000 times its vapour pressure at 50 to 225 °C, so it would probably just condense there. The model doesn't let it, so any growth there may be false."}, {"member": "HfI4", "note": "None up to 923 K in rev-vdW-DF2, r²SCAN+rVV10, optB88-vdW and RPBE. On a nitride the model has only some of the states through which a real cycle may run, and the metal has to lose its halogens and organic ligands before it joins the film. That can decide the outcome, so a lack of growth may be false."}], "agreement": {"margin": 25.0, "all methods but RPBE": {"on_each_member's_sign": {"agree": 6, "disagree": 0}, "on_each_pair's_order": {"agree": 11, "disagree": 0, "too_close_to_tell": 4}}, "all methods": {"on_each_member's_sign": {"agree": 6, "disagree": 0}, "on_each_pair's_order": {"agree": 11, "disagree": 0, "too_close_to_tell": 4}}, "optB88-vdW against rev-vdW-DF2": {"on_each_member's_sign": {"agree": 6, "disagree": 0}, "on_each_pair's_order": {"agree": 11, "disagree": 0, "too_close_to_tell": 4}, "mean_difference": 0.0, "mean_absolute_difference_as_percent_of_the_mean_size": 3.2, "mean_absolute_difference_in_changes_between_members_as_percent_of_their_mean_size": 25.3}, "r²SCAN+rVV10 against rev-vdW-DF2": {"on_each_member's_sign": {"agree": 4, "disagree": 0}, "on_each_pair's_order": {"agree": 5, "disagree": 0, "too_close_to_tell": 1}, "mean_difference": 37.5, "mean_absolute_difference_as_percent_of_the_mean_size": 5.1, "mean_absolute_difference_in_changes_between_members_as_percent_of_their_mean_size": 9.8}}}, {"quantity": "the lowest temperature at which one dose of the precursor by itself leaves a C atom a nm² in broken ligands, in K", "methods_and_checks": ["Our own mean-field simulations of thermal ALD on one face of the film, every 25 °C from 50 to 650 °C, with rate constants from plane-wave DFT: rev-vdW-DF2's structures and vibrations, and each functional's single points. Doses are 10 Pa of the precursor for 2 s and 100 Pa of each co-reactant for 10 s. optB88-vdW is close kin to rev-vdW-DF2, and RPBE has no dispersion, which can give a molecule a false barrier to landing. The model has only the film's own surface and buries free carbon only where a quantity says so, so it can miss the decomposition that ends a real window. It assumes that by-products never return, so that an uphill cycle can run, that a dose of Si or B limits itself, and that just one layer of a compound film can react in a cycle, and mixes freely. It also assumes that H and a co-reactant's own species don't crowd the precursor's, though in DFT's layers they do. Many windows rest on that, so a note gives rev-vdW-DF2's value with shared crowding where it differs. Each cycle has its own list of steps, whose choice can change a carbon-bearing precursor's growth hundreds of times, and decide whether there is any. A full layer can jam, since a step's products need their whole size in it, which can give a false lack of growth. Growth can be very sensitive to those sizes: making one residue 7% smaller cut one cycle's a hundredfold, and giving fragments that differ only in H their own sizes, in place of one, moved some onsets by over 200 K, in several functionals alike. Growth counts as the film's where it's near its composition, the precursor doesn't go on depositing with its residues, and no one foreign solid stays favoured, with over one atom a nm² of its foreign elements on the face, through all the doses (in unlimited growth, the precursor's) of the last cycle, or of most of the last ones where they swing. One usually is after some dose, so a real film may be impure. Growth doesn't count as self-limited where a longer dose of the precursor, or of a co-reactant with Al or Zn, was found to raise the deposit steeply, to several layers. All four functionals put every checked deposition from a halide, a carbonyl or RuO4 too far uphill, by about half of its enthalpy's mean size, so a lack of growth, or etching, may be false even where they agree. This model missed our pass mark against published processes (70% of each outcome right, and temperatures within 50 K, better than guessing their median and 75% in order). So did an earlier version, whose cases guided its changes. It ran at its own doses, on flat faces, and is fitted to no case, but wasn't built blind to any. Growth counted, self-limited or not, at any temperature that the paper tried, unless one foreign solid stayed favoured. The figures are rev-vdW-DF2's. Its new cases are too few for a pass. Of 6 processes that grew the metal, it grew it in 3, but all of those are just old cases with one more dose. In 6 that grew an oxide or a nitride, it grew no metal, but nothing else either. For 7 precursors, its temperatures of decomposition were a mean 219 K from the published ones (42% of the absolute temperature; +162 K with its sign), or 120 K (23%; +40 K) if their carbon can become graphite, against 85 K for guessing their median. Many of the published ones are only upper bounds, and one is disputed. On the old cases, which are no test of the changes, it grew the metal in 19 of the 24 that did (RPBE in 4, and rev-vdW-DF2 in 2 if every adsorbate crowds every other), and wrongly in 3 of the 11 that didn't. It was off by 78 K (16%; +58 K) in 18 lowest reported temperatures of growth, against 47 K for guessing, and by 267 K (50%; +255 K) in 8 of decomposition, or 126 K (24%; +37 K) with graphite, against 86 K. Temperatures outside 50 to 650 °C count as those ends, and without graphite 9 of the 15 precursors didn't decompose below 650 °C. Most of the processes that grew the metal burn the ligands of Ru, Rh or Ir, and none confirms the model's growth from a chloride, or of a silicide or an aluminide. The model also missed our pass mark on published processes for Co, Cu, Ni, Pt, W and four nitrides, with no silicide or aluminide among them. They were listed beforehand, but the model was then changed after runs on closely related cycles, and a few weren't calculated. In rev-vdW-DF2 it grew the metal in 13 of 15 that did (7 if every adsorbate crowds every other, and 4 in RPBE), though two of those were only a Cu precursor's own decomposition. The count stayed at 13 until more of nitrogen's steps were added, which made it 14, but that came after these results had been seen, so the gain is no test. It grew the metal in just 2 of 12 more that had been set aside as poorer tests. It grew a conducting nitride in 2 of 10 that did, and only from 450 °C. Of 28 that gave an oxide, another nitride or nothing, it wrongly grew the conductor in 11 (4 with that crowding), and nothing in 14. With O₂ or O₃ as the only co-reactant, all 12 processes of Co, Cu, Ni and W really gave oxides, but it gave the metal in 7. It was off by a mean 122 K (23% of the absolute temperature; +89 K with its sign) in 11 lowest reported temperatures of growth, most of all on the nitrides, against 79 K for guessing their median. In 11 temperatures of decomposition, many only bounds and none on Cu or Ni, it was off by 264 K (51%; +264 K), or 135 K (26%; +84 K) with graphite, against 66 K. Those figures count as 650 °C the 2 that didn't grow below that, and the 7 that didn't decompose (1 with graphite)."], "members": [{"member": "Hf(CH3)2Cp2", "note": "None up to 923 K in RPBE. Perhaps lower in rev-vdW-DF2, r²SCAN+rVV10 and optB88-vdW. On a nitride the model has only some of the states through which a real cycle may run, and the metal has to lose its halogens and organic ligands before it joins the film. That can decide the outcome, so a lack of growth may be false. Any metal from the precursor by itself grows at this compound face's rates, though it would soon cover the face, so such growth may be false. The precursor's carbon has no sink in the model's main runs, so any that stays shuts the face, and limits the growth by assumption. A lack of deposition by the precursor alone, or a window's upper end, is therefore no sign that it's stable. In the other limit, if its carbon can also become graphite with no barrier, which may be too easy, the precursor alone first goes on depositing at 550 °C in rev-vdW-DF2. Only bare C atoms and chains become graphite, so any other fragments can jam the face, and delay that by over 100 K.", "rev-vdW-DF2": 323.0, "r²SCAN+rVV10": 323.0, "optB88-vdW": 323.0}, {"member": "Hf(CH3O)(MeCp)2(CH3)", "note": "None up to 923 K in RPBE. With shared crowding, 398 K. On a nitride the model has only some of the states through which a real cycle may run, and the metal has to lose its halogens and organic ligands before it joins the film. That can decide the outcome, so a lack of growth may be false. Any metal from the precursor by itself grows at this compound face's rates, though it would soon cover the face, so such growth may be false. As the precursor lands, a ligand already lets go of much of its hold on the metal, so its binding includes that, and its first barriers aren't those of the whole molecule. Whether a search finds such a form is partly chance, and can make similar precursors' binding differ by over 2 eV. The precursor's carbon has no sink in the model's main runs, so any that stays shuts the face, and limits the growth by assumption. A lack of deposition by the precursor alone, or a window's upper end, is therefore no sign that it's stable. In the other limit, if its carbon can also become graphite with no barrier, which may be too easy, the precursor alone first goes on depositing at 325 °C in rev-vdW-DF2. Only bare C atoms and chains become graphite, so any other fragments can jam the face, and delay that by over 100 K.", "rev-vdW-DF2": 373.0, "r²SCAN+rVV10": 348.0, "optB88-vdW": 348.0}, {"member": "Hf(N(CH3)2)3Cp", "note": "None up to 923 K in RPBE. Perhaps lower in rev-vdW-DF2, r²SCAN+rVV10 and optB88-vdW. With shared crowding, 548 K. On a nitride the model has only some of the states through which a real cycle may run, and the metal has to lose its halogens and organic ligands before it joins the film. That can decide the outcome, so a lack of growth may be false. What the precursor deposits by itself may be the film, or a solid that would soon cover the face, though it grows at this face's rates. The precursor's carbon has no sink in the model's main runs, so any that stays shuts the face, and limits the growth by assumption. A lack of deposition by the precursor alone, or a window's upper end, is therefore no sign that it's stable. In the other limit, if its carbon can also become graphite with no barrier, which may be too easy, the precursor alone first goes on depositing at 500 °C in rev-vdW-DF2. Only bare C atoms and chains become graphite, so any other fragments can jam the face, and delay that by over 100 K. Near or below the simulated amounts of NH2*, DFT's layers rebuild the face or react, so their saturation is unsure, and a real face may go on reacting.", "rev-vdW-DF2": 323.0, "r²SCAN+rVV10": 323.0, "optB88-vdW": 323.0}, {"member": "Hf(N(CH3)2)4", "note": "None up to 923 K in RPBE. Perhaps lower in rev-vdW-DF2, r²SCAN+rVV10 and optB88-vdW. On a nitride the model has only some of the states through which a real cycle may run, and the metal has to lose its halogens and organic ligands before it joins the film. That can decide the outcome, so a lack of growth may be false. What the precursor deposits by itself may be the film, or a solid that would soon cover the face, though it grows at this face's rates. The precursor's carbon has no sink in the model's main runs, so any that stays shuts the face, and limits the growth by assumption. A lack of deposition by the precursor alone, or a window's upper end, is therefore no sign that it's stable. In the other limit, if its carbon can also become graphite with no barrier, which may be too easy, the precursor alone first goes on depositing at 350 °C in rev-vdW-DF2. Only bare C atoms and chains become graphite, so any other fragments can jam the face, and delay that by over 100 K. Near or below the simulated amounts of NH2*, DFT's layers rebuild the face or react, so their saturation is unsure, and a real face may go on reacting.", "rev-vdW-DF2": 323.0, "r²SCAN+rVV10": 323.0, "optB88-vdW": 323.0}, {"member": "HfCp2Cl2", "note": "Perhaps lower in rev-vdW-DF2, r²SCAN+rVV10 and optB88-vdW. On a nitride the model has only some of the states through which a real cycle may run, and the metal has to lose its halogens and organic ligands before it joins the film. That can decide the outcome, so a lack of growth may be false. Any metal from the precursor by itself grows at this compound face's rates, though it would soon cover the face, so such growth may be false. The precursor's carbon has no sink in the model's main runs, so any that stays shuts the face, and limits the growth by assumption. A lack of deposition by the precursor alone, or a window's upper end, is therefore no sign that it's stable. In the other limit, if its carbon can also become graphite with no barrier, which may be too easy, the precursor alone first goes on depositing at 525 °C in rev-vdW-DF2. Only bare C atoms and chains become graphite, so any other fragments can jam the face, and delay that by over 100 K.", "rev-vdW-DF2": 323.0, "r²SCAN+rVV10": 323.0, "optB88-vdW": 323.0, "RPBE": 523.0}, {"member": "HfCpCl3", "note": "Perhaps lower in rev-vdW-DF2, r²SCAN+rVV10 and optB88-vdW. On a nitride the model has only some of the states through which a real cycle may run, and the metal has to lose its halogens and organic ligands before it joins the film. That can decide the outcome, so a lack of growth may be false. Any metal from the precursor by itself grows at this compound face's rates, though it would soon cover the face, so such growth may be false. The precursor's carbon has no sink in the model's main runs, so any that stays shuts the face, and limits the growth by assumption. A lack of deposition by the precursor alone, or a window's upper end, is therefore no sign that it's stable. In the other limit, if its carbon can also become graphite with no barrier, which may be too easy, the precursor alone first goes on depositing at 575 °C in rev-vdW-DF2. Only bare C atoms and chains become graphite, so any other fragments can jam the face, and delay that by over 100 K.", "rev-vdW-DF2": 323.0, "r²SCAN+rVV10": 323.0, "optB88-vdW": 323.0, "RPBE": 573.0}], "agreement": {"margin": 25.0, "all methods but RPBE": {"on_each_member's_sign": {"agree": 6, "disagree": 0}, "on_each_pair's_order": {"agree": 0, "disagree": 0, "too_close_to_tell": 15}}, "all methods": {"on_each_member's_sign": {"agree": 6, "disagree": 0}, "on_each_pair's_order": {"agree": 0, "disagree": 0, "too_close_to_tell": 15}}, "r²SCAN+rVV10 against rev-vdW-DF2": {"on_each_member's_sign": {"agree": 6, "disagree": 0}, "on_each_pair's_order": {"agree": 0, "disagree": 0, "too_close_to_tell": 15}, "mean_difference": -4.17, "mean_absolute_difference_as_percent_of_the_mean_size": 1.3, "mean_absolute_difference_in_changes_between_members_as_percent_of_their_mean_size": null}, "optB88-vdW against rev-vdW-DF2": {"on_each_member's_sign": {"agree": 6, "disagree": 0}, "on_each_pair's_order": {"agree": 0, "disagree": 0, "too_close_to_tell": 15}, "mean_difference": -4.17, "mean_absolute_difference_as_percent_of_the_mean_size": 1.3, "mean_absolute_difference_in_changes_between_members_as_percent_of_their_mean_size": null}, "RPBE against rev-vdW-DF2": {"on_each_member's_sign": {"agree": 2, "disagree": 0}, "on_each_pair's_order": {"agree": 0, "disagree": 0, "too_close_to_tell": 1}, "mean_difference": 225.0, "mean_absolute_difference_as_percent_of_the_mean_size": 69.7, "mean_absolute_difference_in_changes_between_members_as_percent_of_their_mean_size": null}}}, {"quantity": "the lowest temperature at which the precursor by itself goes on depositing if its carbon can also become graphite with no barrier, in K", "methods_and_checks": ["Our own mean-field simulations of thermal ALD on one face of the film, every 25 °C from 50 to 650 °C, with rate constants from plane-wave DFT: rev-vdW-DF2's structures and vibrations, and each functional's single points. Doses are 10 Pa of the precursor for 2 s and 100 Pa of each co-reactant for 10 s. optB88-vdW is close kin to rev-vdW-DF2, and RPBE has no dispersion, which can give a molecule a false barrier to landing. The model has only the film's own surface and buries free carbon only where a quantity says so, so it can miss the decomposition that ends a real window. It assumes that by-products never return, so that an uphill cycle can run, that a dose of Si or B limits itself, and that just one layer of a compound film can react in a cycle, and mixes freely. It also assumes that H and a co-reactant's own species don't crowd the precursor's, though in DFT's layers they do. Many windows rest on that, so a note gives rev-vdW-DF2's value with shared crowding where it differs. Each cycle has its own list of steps, whose choice can change a carbon-bearing precursor's growth hundreds of times, and decide whether there is any. A full layer can jam, since a step's products need their whole size in it, which can give a false lack of growth. Growth can be very sensitive to those sizes: making one residue 7% smaller cut one cycle's a hundredfold, and giving fragments that differ only in H their own sizes, in place of one, moved some onsets by over 200 K, in several functionals alike. Growth counts as the film's where it's near its composition, the precursor doesn't go on depositing with its residues, and no one foreign solid stays favoured, with over one atom a nm² of its foreign elements on the face, through all the doses (in unlimited growth, the precursor's) of the last cycle, or of most of the last ones where they swing. One usually is after some dose, so a real film may be impure. Growth doesn't count as self-limited where a longer dose of the precursor, or of a co-reactant with Al or Zn, was found to raise the deposit steeply, to several layers. All four functionals put every checked deposition from a halide, a carbonyl or RuO4 too far uphill, by about half of its enthalpy's mean size, so a lack of growth, or etching, may be false even where they agree. This model missed our pass mark against published processes (70% of each outcome right, and temperatures within 50 K, better than guessing their median and 75% in order). So did an earlier version, whose cases guided its changes. It ran at its own doses, on flat faces, and is fitted to no case, but wasn't built blind to any. Growth counted, self-limited or not, at any temperature that the paper tried, unless one foreign solid stayed favoured. The figures are rev-vdW-DF2's. Its new cases are too few for a pass. Of 6 processes that grew the metal, it grew it in 3, but all of those are just old cases with one more dose. In 6 that grew an oxide or a nitride, it grew no metal, but nothing else either. For 7 precursors, its temperatures of decomposition were a mean 219 K from the published ones (42% of the absolute temperature; +162 K with its sign), or 120 K (23%; +40 K) if their carbon can become graphite, against 85 K for guessing their median. Many of the published ones are only upper bounds, and one is disputed. On the old cases, which are no test of the changes, it grew the metal in 19 of the 24 that did (RPBE in 4, and rev-vdW-DF2 in 2 if every adsorbate crowds every other), and wrongly in 3 of the 11 that didn't. It was off by 78 K (16%; +58 K) in 18 lowest reported temperatures of growth, against 47 K for guessing, and by 267 K (50%; +255 K) in 8 of decomposition, or 126 K (24%; +37 K) with graphite, against 86 K. Temperatures outside 50 to 650 °C count as those ends, and without graphite 9 of the 15 precursors didn't decompose below 650 °C. Most of the processes that grew the metal burn the ligands of Ru, Rh or Ir, and none confirms the model's growth from a chloride, or of a silicide or an aluminide. The model also missed our pass mark on published processes for Co, Cu, Ni, Pt, W and four nitrides, with no silicide or aluminide among them. They were listed beforehand, but the model was then changed after runs on closely related cycles, and a few weren't calculated. In rev-vdW-DF2 it grew the metal in 13 of 15 that did (7 if every adsorbate crowds every other, and 4 in RPBE), though two of those were only a Cu precursor's own decomposition. The count stayed at 13 until more of nitrogen's steps were added, which made it 14, but that came after these results had been seen, so the gain is no test. It grew the metal in just 2 of 12 more that had been set aside as poorer tests. It grew a conducting nitride in 2 of 10 that did, and only from 450 °C. Of 28 that gave an oxide, another nitride or nothing, it wrongly grew the conductor in 11 (4 with that crowding), and nothing in 14. With O₂ or O₃ as the only co-reactant, all 12 processes of Co, Cu, Ni and W really gave oxides, but it gave the metal in 7. It was off by a mean 122 K (23% of the absolute temperature; +89 K with its sign) in 11 lowest reported temperatures of growth, most of all on the nitrides, against 79 K for guessing their median. In 11 temperatures of decomposition, many only bounds and none on Cu or Ni, it was off by 264 K (51%; +264 K), or 135 K (26%; +84 K) with graphite, against 66 K. Those figures count as 650 °C the 2 that didn't grow below that, and the 7 that didn't decompose (1 with graphite)."], "members": [{"member": "Hf(CH3)2Cp2", "note": "No temperature can be given in RPBE. On a nitride the model has only some of the states through which a real cycle may run, and the metal has to lose its halogens and organic ligands before it joins the film. That can decide the outcome, so a lack of growth may be false. Any metal from the precursor by itself grows at this compound face's rates, though it would soon cover the face, so such growth may be false. The precursor's carbon has no sink in the model's main runs, so any that stays shuts the face, and limits the growth by assumption. A lack of deposition by the precursor alone, or a window's upper end, is therefore no sign that it's stable. In the other limit, if its carbon can also become graphite with no barrier, which may be too easy, the precursor alone first goes on depositing at 550 °C in rev-vdW-DF2. Only bare C atoms and chains become graphite, so any other fragments can jam the face, and delay that by over 100 K.", "rev-vdW-DF2": 823.0, "r²SCAN+rVV10": 873.0, "optB88-vdW": 823.0}, {"member": "Hf(CH3O)(MeCp)2(CH3)", "note": "No temperature can be given in RPBE. With shared crowding, 623 K. On a nitride the model has only some of the states through which a real cycle may run, and the metal has to lose its halogens and organic ligands before it joins the film. That can decide the outcome, so a lack of growth may be false. Any metal from the precursor by itself grows at this compound face's rates, though it would soon cover the face, so such growth may be false. As the precursor lands, a ligand already lets go of much of its hold on the metal, so its binding includes that, and its first barriers aren't those of the whole molecule. Whether a search finds such a form is partly chance, and can make similar precursors' binding differ by over 2 eV. The precursor's carbon has no sink in the model's main runs, so any that stays shuts the face, and limits the growth by assumption. A lack of deposition by the precursor alone, or a window's upper end, is therefore no sign that it's stable. In the other limit, if its carbon can also become graphite with no barrier, which may be too easy, the precursor alone first goes on depositing at 325 °C in rev-vdW-DF2. Only bare C atoms and chains become graphite, so any other fragments can jam the face, and delay that by over 100 K.", "rev-vdW-DF2": 598.0, "r²SCAN+rVV10": 648.0, "optB88-vdW": 598.0}, {"member": "Hf(N(CH3)2)3Cp", "note": "No temperature can be given in RPBE. On a nitride the model has only some of the states through which a real cycle may run, and the metal has to lose its halogens and organic ligands before it joins the film. That can decide the outcome, so a lack of growth may be false. What the precursor deposits by itself may be the film, or a solid that would soon cover the face, though it grows at this face's rates. The precursor's carbon has no sink in the model's main runs, so any that stays shuts the face, and limits the growth by assumption. A lack of deposition by the precursor alone, or a window's upper end, is therefore no sign that it's stable. In the other limit, if its carbon can also become graphite with no barrier, which may be too easy, the precursor alone first goes on depositing at 500 °C in rev-vdW-DF2. Only bare C atoms and chains become graphite, so any other fragments can jam the face, and delay that by over 100 K. Near or below the simulated amounts of NH2*, DFT's layers rebuild the face or react, so their saturation is unsure, and a real face may go on reacting.", "rev-vdW-DF2": 773.0, "r²SCAN+rVV10": 773.0, "optB88-vdW": 748.0}, {"member": "Hf(N(CH3)2)4", "note": "No temperature can be given in RPBE. On a nitride the model has only some of the states through which a real cycle may run, and the metal has to lose its halogens and organic ligands before it joins the film. That can decide the outcome, so a lack of growth may be false. What the precursor deposits by itself may be the film, or a solid that would soon cover the face, though it grows at this face's rates. The precursor's carbon has no sink in the model's main runs, so any that stays shuts the face, and limits the growth by assumption. A lack of deposition by the precursor alone, or a window's upper end, is therefore no sign that it's stable. In the other limit, if its carbon can also become graphite with no barrier, which may be too easy, the precursor alone first goes on depositing at 350 °C in rev-vdW-DF2. Only bare C atoms and chains become graphite, so any other fragments can jam the face, and delay that by over 100 K. Near or below the simulated amounts of NH2*, DFT's layers rebuild the face or react, so their saturation is unsure, and a real face may go on reacting.", "rev-vdW-DF2": 623.0, "r²SCAN+rVV10": 648.0, "optB88-vdW": 598.0}, {"member": "HfCp2Cl2", "note": "No temperature can be given in RPBE. On a nitride the model has only some of the states through which a real cycle may run, and the metal has to lose its halogens and organic ligands before it joins the film. That can decide the outcome, so a lack of growth may be false. Any metal from the precursor by itself grows at this compound face's rates, though it would soon cover the face, so such growth may be false. The precursor's carbon has no sink in the model's main runs, so any that stays shuts the face, and limits the growth by assumption. A lack of deposition by the precursor alone, or a window's upper end, is therefore no sign that it's stable. In the other limit, if its carbon can also become graphite with no barrier, which may be too easy, the precursor alone first goes on depositing at 525 °C in rev-vdW-DF2. Only bare C atoms and chains become graphite, so any other fragments can jam the face, and delay that by over 100 K.", "rev-vdW-DF2": 798.0, "r²SCAN+rVV10": 798.0, "optB88-vdW": 773.0}, {"member": "HfCpCl3", "note": "On a nitride the model has only some of the states through which a real cycle may run, and the metal has to lose its halogens and organic ligands before it joins the film. That can decide the outcome, so a lack of growth may be false. Any metal from the precursor by itself grows at this compound face's rates, though it would soon cover the face, so such growth may be false. The precursor's carbon has no sink in the model's main runs, so any that stays shuts the face, and limits the growth by assumption. A lack of deposition by the precursor alone, or a window's upper end, is therefore no sign that it's stable. In the other limit, if its carbon can also become graphite with no barrier, which may be too easy, the precursor alone first goes on depositing at 575 °C in rev-vdW-DF2. Only bare C atoms and chains become graphite, so any other fragments can jam the face, and delay that by over 100 K.", "rev-vdW-DF2": 848.0, "r²SCAN+rVV10": 823.0, "optB88-vdW": 798.0, "RPBE": 798.0}], "agreement": {"margin": 25.0, "all methods but RPBE": {"on_each_member's_sign": {"agree": 6, "disagree": 0}, "on_each_pair's_order": {"agree": 10, "disagree": 0, "too_close_to_tell": 5}}, "all methods": {"on_each_member's_sign": {"agree": 6, "disagree": 0}, "on_each_pair's_order": {"agree": 10, "disagree": 0, "too_close_to_tell": 5}}, "r²SCAN+rVV10 against rev-vdW-DF2": {"on_each_member's_sign": {"agree": 6, "disagree": 0}, "on_each_pair's_order": {"agree": 10, "disagree": 0, "too_close_to_tell": 5}, "mean_difference": 16.7, "mean_absolute_difference_as_percent_of_the_mean_size": 3.4, "mean_absolute_difference_in_changes_between_members_as_percent_of_their_mean_size": 29.3}, "optB88-vdW against rev-vdW-DF2": {"on_each_member's_sign": {"agree": 6, "disagree": 0}, "on_each_pair's_order": {"agree": 10, "disagree": 0, "too_close_to_tell": 5}, "mean_difference": -20.8, "mean_absolute_difference_as_percent_of_the_mean_size": 2.8, "mean_absolute_difference_in_changes_between_members_as_percent_of_their_mean_size": 17.3}}}, {"quantity": "the width of the film's window of self-limited growth up to 400 °C, in K (25 for each temperature in it)", "methods_and_checks": ["Our own mean-field simulations of thermal ALD on one face of the film, every 25 °C from 50 to 650 °C, with rate constants from plane-wave DFT: rev-vdW-DF2's structures and vibrations, and each functional's single points. Doses are 10 Pa of the precursor for 2 s and 100 Pa of each co-reactant for 10 s. optB88-vdW is close kin to rev-vdW-DF2, and RPBE has no dispersion, which can give a molecule a false barrier to landing. The model has only the film's own surface and buries free carbon only where a quantity says so, so it can miss the decomposition that ends a real window. It assumes that by-products never return, so that an uphill cycle can run, that a dose of Si or B limits itself, and that just one layer of a compound film can react in a cycle, and mixes freely. It also assumes that H and a co-reactant's own species don't crowd the precursor's, though in DFT's layers they do. Many windows rest on that, so a note gives rev-vdW-DF2's value with shared crowding where it differs. Each cycle has its own list of steps, whose choice can change a carbon-bearing precursor's growth hundreds of times, and decide whether there is any. A full layer can jam, since a step's products need their whole size in it, which can give a false lack of growth. Growth can be very sensitive to those sizes: making one residue 7% smaller cut one cycle's a hundredfold, and giving fragments that differ only in H their own sizes, in place of one, moved some onsets by over 200 K, in several functionals alike. Growth counts as the film's where it's near its composition, the precursor doesn't go on depositing with its residues, and no one foreign solid stays favoured, with over one atom a nm² of its foreign elements on the face, through all the doses (in unlimited growth, the precursor's) of the last cycle, or of most of the last ones where they swing. One usually is after some dose, so a real film may be impure. Growth doesn't count as self-limited where a longer dose of the precursor, or of a co-reactant with Al or Zn, was found to raise the deposit steeply, to several layers. All four functionals put every checked deposition from a halide, a carbonyl or RuO4 too far uphill, by about half of its enthalpy's mean size, so a lack of growth, or etching, may be false even where they agree. This model missed our pass mark against published processes (70% of each outcome right, and temperatures within 50 K, better than guessing their median and 75% in order). So did an earlier version, whose cases guided its changes. It ran at its own doses, on flat faces, and is fitted to no case, but wasn't built blind to any. Growth counted, self-limited or not, at any temperature that the paper tried, unless one foreign solid stayed favoured. The figures are rev-vdW-DF2's. Its new cases are too few for a pass. Of 6 processes that grew the metal, it grew it in 3, but all of those are just old cases with one more dose. In 6 that grew an oxide or a nitride, it grew no metal, but nothing else either. For 7 precursors, its temperatures of decomposition were a mean 219 K from the published ones (42% of the absolute temperature; +162 K with its sign), or 120 K (23%; +40 K) if their carbon can become graphite, against 85 K for guessing their median. Many of the published ones are only upper bounds, and one is disputed. On the old cases, which are no test of the changes, it grew the metal in 19 of the 24 that did (RPBE in 4, and rev-vdW-DF2 in 2 if every adsorbate crowds every other), and wrongly in 3 of the 11 that didn't. It was off by 78 K (16%; +58 K) in 18 lowest reported temperatures of growth, against 47 K for guessing, and by 267 K (50%; +255 K) in 8 of decomposition, or 126 K (24%; +37 K) with graphite, against 86 K. Temperatures outside 50 to 650 °C count as those ends, and without graphite 9 of the 15 precursors didn't decompose below 650 °C. Most of the processes that grew the metal burn the ligands of Ru, Rh or Ir, and none confirms the model's growth from a chloride, or of a silicide or an aluminide. The model also missed our pass mark on published processes for Co, Cu, Ni, Pt, W and four nitrides, with no silicide or aluminide among them. They were listed beforehand, but the model was then changed after runs on closely related cycles, and a few weren't calculated. In rev-vdW-DF2 it grew the metal in 13 of 15 that did (7 if every adsorbate crowds every other, and 4 in RPBE), though two of those were only a Cu precursor's own decomposition. The count stayed at 13 until more of nitrogen's steps were added, which made it 14, but that came after these results had been seen, so the gain is no test. It grew the metal in just 2 of 12 more that had been set aside as poorer tests. It grew a conducting nitride in 2 of 10 that did, and only from 450 °C. Of 28 that gave an oxide, another nitride or nothing, it wrongly grew the conductor in 11 (4 with that crowding), and nothing in 14. With O₂ or O₃ as the only co-reactant, all 12 processes of Co, Cu, Ni and W really gave oxides, but it gave the metal in 7. It was off by a mean 122 K (23% of the absolute temperature; +89 K with its sign) in 11 lowest reported temperatures of growth, most of all on the nitrides, against 79 K for guessing their median. In 11 temperatures of decomposition, many only bounds and none on Cu or Ni, it was off by 264 K (51%; +264 K), or 135 K (26%; +84 K) with graphite, against 66 K. Those figures count as 650 °C the 2 that didn't grow below that, and the 7 that didn't decompose (1 with graphite)."], "members": [{"member": "Hf(CH3)2Cp2", "note": "On a nitride the model has only some of the states through which a real cycle may run, and the metal has to lose its halogens and organic ligands before it joins the film. That can decide the outcome, so a lack of growth may be false. In rev-vdW-DF2 a deposit of another composition grows at 525 to 650 °C, which doesn't count as the film. At 525 °C the solids gain 1.3 N for each Hf. Any metal from the precursor by itself grows at this compound face's rates, though it would soon cover the face, so such growth may be false. The precursor's carbon has no sink in the model's main runs, so any that stays shuts the face, and limits the growth by assumption. A lack of deposition by the precursor alone, or a window's upper end, is therefore no sign that it's stable. In the other limit, if its carbon can also become graphite with no barrier, which may be too easy, the precursor alone first goes on depositing at 550 °C in rev-vdW-DF2. Only bare C atoms and chains become graphite, so any other fragments can jam the face, and delay that by over 100 K. Near or below the simulated amounts of NH2*, DFT's layers rebuild the face or react, so their saturation is unsure, and a real face may go on reacting.", "rev-vdW-DF2": 0.0, "r²SCAN+rVV10": 0.0, "optB88-vdW": 0.0, "RPBE": 0.0}, {"member": "Hf(CH3O)(MeCp)2(CH3)", "note": "On a nitride the model has only some of the states through which a real cycle may run, and the metal has to lose its halogens and organic ligands before it joins the film. That can decide the outcome, so a lack of growth may be false. In rev-vdW-DF2 a deposit of another composition grows at 325 to 650 °C, which doesn't count as the film. At 325 °C the solids gain 1.3 N for each Hf. Any metal from the precursor by itself grows at this compound face's rates, though it would soon cover the face, so such growth may be false. As the precursor lands, a ligand already lets go of much of its hold on the metal, so its binding includes that, and its first barriers aren't those of the whole molecule. Whether a search finds such a form is partly chance, and can make similar precursors' binding differ by over 2 eV. The precursor's carbon has no sink in the model's main runs, so any that stays shuts the face, and limits the growth by assumption. A lack of deposition by the precursor alone, or a window's upper end, is therefore no sign that it's stable. In the other limit, if its carbon can also become graphite with no barrier, which may be too easy, the precursor alone first goes on depositing at 325 °C in rev-vdW-DF2. Only bare C atoms and chains become graphite, so any other fragments can jam the face, and delay that by over 100 K. Near or below the simulated amounts of NH2*, DFT's layers rebuild the face or react, so their saturation is unsure, and a real face may go on reacting.", "rev-vdW-DF2": 0.0, "r²SCAN+rVV10": 0.0, "optB88-vdW": 0.0, "RPBE": 0.0}, {"member": "Hf(N(CH3)2)3Cp", "note": "On a nitride the model has only some of the states through which a real cycle may run, and the metal has to lose its halogens and organic ligands before it joins the film. That can decide the outcome, so a lack of growth may be false. In rev-vdW-DF2 a deposit of another composition grows at 475 to 650 °C, which doesn't count as the film. At 475 °C the solids gain 1.3 N for each Hf. What the precursor deposits by itself may be the film, or a solid that would soon cover the face, though it grows at this face's rates. The precursor's carbon has no sink in the model's main runs, so any that stays shuts the face, and limits the growth by assumption. A lack of deposition by the precursor alone, or a window's upper end, is therefore no sign that it's stable. In the other limit, if its carbon can also become graphite with no barrier, which may be too easy, the precursor alone first goes on depositing at 500 °C in rev-vdW-DF2. Only bare C atoms and chains become graphite, so any other fragments can jam the face, and delay that by over 100 K. Near or below the simulated amounts of NH2*, DFT's layers rebuild the face or react, so their saturation is unsure, and a real face may go on reacting.", "rev-vdW-DF2": 0.0, "r²SCAN+rVV10": 0.0, "optB88-vdW": 0.0, "RPBE": 0.0}, {"member": "Hf(N(CH3)2)4", "note": "On a nitride the model has only some of the states through which a real cycle may run, and the metal has to lose its halogens and organic ligands before it joins the film. That can decide the outcome, so a lack of growth may be false. In rev-vdW-DF2 a deposit of another composition grows at 225 to 650 °C, which doesn't count as the film. At 225 °C the solids gain 1.3 N for each Hf. What the precursor deposits by itself may be the film, or a solid that would soon cover the face, though it grows at this face's rates. The precursor's carbon has no sink in the model's main runs, so any that stays shuts the face, and limits the growth by assumption. A lack of deposition by the precursor alone, or a window's upper end, is therefore no sign that it's stable. In the other limit, if its carbon can also become graphite with no barrier, which may be too easy, the precursor alone first goes on depositing at 350 °C in rev-vdW-DF2. Only bare C atoms and chains become graphite, so any other fragments can jam the face, and delay that by over 100 K. Near or below the simulated amounts of NH2*, DFT's layers rebuild the face or react, so their saturation is unsure, and a real face may go on reacting.", "rev-vdW-DF2": 0.0, "r²SCAN+rVV10": 0.0, "optB88-vdW": 0.0, "RPBE": 0.0}, {"member": "HfBr4", "note": "On a nitride the model has only some of the states through which a real cycle may run, and the metal has to lose its halogens and organic ligands before it joins the film. That can decide the outcome, so a lack of growth may be false. In rev-vdW-DF2 a deposit of another composition grows at 475 and 625 to 650 °C, which doesn't count as the film. At 475 °C the solids gain 1.3 N for each Hf. Near or below the simulated amounts of NH2*, DFT's layers rebuild the face or react, so their saturation is unsure, and a real face may go on reacting.", "rev-vdW-DF2": 0.0, "r²SCAN+rVV10": 0.0, "optB88-vdW": 0.0, "RPBE": 0.0}, {"member": "HfCl4", "note": "On a nitride the model has only some of the states through which a real cycle may run, and the metal has to lose its halogens and organic ligands before it joins the film. That can decide the outcome, so a lack of growth may be false. In rev-vdW-DF2 a deposit of another composition grows at 500 and 600 to 650 °C, which doesn't count as the film. At 500 °C the solids gain 1.3 N for each Hf. Near or below the simulated amounts of NH2*, DFT's layers rebuild the face or react, so their saturation is unsure, and a real face may go on reacting.", "rev-vdW-DF2": 0.0, "r²SCAN+rVV10": 0.0, "optB88-vdW": 0.0, "RPBE": 0.0}, {"member": "HfCp2Cl2", "note": "On a nitride the model has only some of the states through which a real cycle may run, and the metal has to lose its halogens and organic ligands before it joins the film. That can decide the outcome, so a lack of growth may be false. In rev-vdW-DF2 a deposit of another composition grows at 475 to 650 °C, which doesn't count as the film. At 475 °C the solids gain 1.3 N for each Hf. Any metal from the precursor by itself grows at this compound face's rates, though it would soon cover the face, so such growth may be false. The precursor's carbon has no sink in the model's main runs, so any that stays shuts the face, and limits the growth by assumption. A lack of deposition by the precursor alone, or a window's upper end, is therefore no sign that it's stable. In the other limit, if its carbon can also become graphite with no barrier, which may be too easy, the precursor alone first goes on depositing at 525 °C in rev-vdW-DF2. Only bare C atoms and chains become graphite, so any other fragments can jam the face, and delay that by over 100 K. Near or below the simulated amounts of NH2*, DFT's layers rebuild the face or react, so their saturation is unsure, and a real face may go on reacting.", "rev-vdW-DF2": 0.0, "r²SCAN+rVV10": 0.0, "optB88-vdW": 0.0, "RPBE": 0.0}, {"member": "HfCpCl3", "note": "On a nitride the model has only some of the states through which a real cycle may run, and the metal has to lose its halogens and organic ligands before it joins the film. That can decide the outcome, so a lack of growth may be false. In rev-vdW-DF2 a deposit of another composition grows at 475 to 650 °C, which doesn't count as the film. At 475 °C the solids gain 1.3 N for each Hf. Any metal from the precursor by itself grows at this compound face's rates, though it would soon cover the face, so such growth may be false. The precursor's carbon has no sink in the model's main runs, so any that stays shuts the face, and limits the growth by assumption. A lack of deposition by the precursor alone, or a window's upper end, is therefore no sign that it's stable. In the other limit, if its carbon can also become graphite with no barrier, which may be too easy, the precursor alone first goes on depositing at 575 °C in rev-vdW-DF2. Only bare C atoms and chains become graphite, so any other fragments can jam the face, and delay that by over 100 K. Near or below the simulated amounts of NH2*, DFT's layers rebuild the face or react, so their saturation is unsure, and a real face may go on reacting.", "rev-vdW-DF2": 0.0, "r²SCAN+rVV10": 0.0, "optB88-vdW": 0.0, "RPBE": 0.0}, {"member": "HfF4", "note": "On a nitride the model has only some of the states through which a real cycle may run, and the metal has to lose its halogens and organic ligands before it joins the film. That can decide the outcome, so a lack of growth may be false. In rev-vdW-DF2 a deposit of another composition grows at 625 to 650 °C, which doesn't count as the film. At 625 °C the solids gain 1.3 N for each Hf. In rev-vdW-DF2 HfF4's dose is over 10,000 times its vapour pressure at 50 to 225 °C, so it would probably just condense there. The model doesn't let it, so any growth there may be false. Near or below the simulated amounts of NH2*, DFT's layers rebuild the face or react, so their saturation is unsure, and a real face may go on reacting.", "rev-vdW-DF2": 0.0, "r²SCAN+rVV10": 0.0, "optB88-vdW": 0.0, "RPBE": 0.0}, {"member": "HfI4", "note": "On a nitride the model has only some of the states through which a real cycle may run, and the metal has to lose its halogens and organic ligands before it joins the film. That can decide the outcome, so a lack of growth may be false. In rev-vdW-DF2 a deposit of another composition grows at 575 to 650 °C, which doesn't count as the film. At 575 °C the solids gain 1.3 N for each Hf. Near or below the simulated amounts of NH2*, DFT's layers rebuild the face or react, so their saturation is unsure, and a real face may go on reacting.", "rev-vdW-DF2": 0.0, "r²SCAN+rVV10": 0.0, "optB88-vdW": 0.0, "RPBE": 0.0}], "agreement": {"margin": 25.0, "all methods but RPBE": {"on_each_member's_sign": {"agree": 0, "disagree": 0, "too_close_to_tell": 10}, "on_each_pair's_order": {"agree": 0, "disagree": 0, "too_close_to_tell": 45}}, "all methods": {"on_each_member's_sign": {"agree": 0, "disagree": 0, "too_close_to_tell": 10}, "on_each_pair's_order": {"agree": 0, "disagree": 0, "too_close_to_tell": 45}}, "r²SCAN+rVV10 against rev-vdW-DF2": {"on_each_member's_sign": {"agree": 0, "disagree": 0, "too_close_to_tell": 10}, "on_each_pair's_order": {"agree": 0, "disagree": 0, "too_close_to_tell": 45}, "mean_difference": 0.0, "mean_absolute_difference_as_percent_of_the_mean_size": null, "mean_absolute_difference_in_changes_between_members_as_percent_of_their_mean_size": null}, "optB88-vdW against rev-vdW-DF2": {"on_each_member's_sign": {"agree": 0, "disagree": 0, "too_close_to_tell": 10}, "on_each_pair's_order": {"agree": 0, "disagree": 0, "too_close_to_tell": 45}, "mean_difference": 0.0, "mean_absolute_difference_as_percent_of_the_mean_size": null, "mean_absolute_difference_in_changes_between_members_as_percent_of_their_mean_size": null}, "RPBE against rev-vdW-DF2": {"on_each_member's_sign": {"agree": 0, "disagree": 0, "too_close_to_tell": 10}, "on_each_pair's_order": {"agree": 0, "disagree": 0, "too_close_to_tell": 45}, "mean_difference": 0.0, "mean_absolute_difference_as_percent_of_the_mean_size": null, "mean_absolute_difference_in_changes_between_members_as_percent_of_their_mean_size": null}}}]}